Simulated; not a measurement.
{"property": "ideal shear strength", "host": "Ga2O3", "host_structure": "corundum-type", "load": "shear on (0 0 0 1) along [-1 1 0 0]", "series": ["Ideal strengths of corundum-type Ga2O3", "The ideal strength of corundum-type crystals in shear on (0 0 0 1) along [-1 1 0 0]"], "definition": "The crystal's (0 0 0 1) planes, whose normal is z, are sheared evenly towards [-1 1 0 0], which is x, with its atoms and the other five stresses relaxed. The ideal strength is the first peak of the true stress against the engineering strain, along a path that keeps the cell's periodicity and the symmetry that the load leaves. It is an upper bound for a crystal with no defects, and real ones usually fail far below it.", "method": "r²SCAN, PBEsol and RPBE each relaxed the crystal and followed its own path, in VASP 6.6.1 (a patched build), in a cell of 10 atoms with 216 k-points and Gaussian smearing of 0.07 eV. All values are from plane waves to 600 eV and the PAW datasets Ga_h and O_GW_new. Stresses were corrected for the basis's Pulay stress. An optimiser of ours relaxed whatever the load's symmetry leaves free, until what was left should change the stress by about 1% or 0.02 GPa, though a point, even the peak, can be some 6% high where the crystal is about to give way. The highest point was then nudged, within that symmetry, and relaxed again more tightly. A fall of under 2% or 0.03 GPa isn't counted as a peak. The peak is the highest calculated point, so its strain can be off by half a step, and its stress can be about 2% low. HSE06 is a single point at r²SCAN's peak, on 64 k-points. Its stress is the slope of its energy along that path, with r²SCAN's change to the finer mesh added, so it only estimates its own peak. The runs had no spin. r²SCAN's path was tested near its highest stress, and further back if it was unstable there. The test took the phonons by finite displacements (Phonopy), at the 2 wavevectors of a supercell of 20 atoms with 32 k-points, and long waves in every direction from the elastic constants under that stress. It misses instabilities at other wavevectors, and any that has healed by that strain. Wavevectors are in the conventional cell's reciprocal vectors. A long wave's stiffness isn't given where a phonon at Γ is imaginary. Gaps are those on the k-mesh. There is no spin–orbit coupling, zero-point motion or temperature.", "known_errors": "On the cases calculated so far, the main method missed its check against published measurements, most of them taken from abstracts or at second hand: a crystal's lowest limit in shear differed from the stress at an indenter's first pop-in by 38% (1.9 GPa) at the median of 22 crystals, and was the higher in 12, and the order was right in 83% of the pairs whose measurements differ by over 30%. In a sample of cases, a finer k-mesh with less smearing moved most peaks by under 1%, but several metals' by up to 7%. Where a curve pauses, the mesh can also decide whether that pause counts as the first peak, and so change the value severalfold. Single points in a second code, our DFT code, on the same structures gave most peak stresses within 2%, and all over 1 GPa within 6%. Where PBEsol's peak was estimated in the same way as HSE06's, as a test, it missed that functional's own by 1% at the median, but by over 10% in a few cases.", "peak_stress_GPa": {"r2SCAN": 13.3, "PBEsol": 12.7, "RPBE": 8.52, "HSE06": 12.5}, "agreement": "The methods span 4.78 GPa, or 41% of their mean size.", "strain_at_the_peak_percent": {"r2SCAN": 21.0, "PBEsol": 21.0, "RPBE": 19.1}, "how_the_path_ends": {"r2SCAN, PBEsol and RPBE": "The stress passes through a smooth peak."}, "earlier_instability": "In r²SCAN the path becomes unstable at very roughly 14.3% strain and 10.9 GPa, which is 82% of its highest stress, by a long elastic wave that runs along about (-0.7, 0, 0.8) in x, y and z and moves the atoms along (0, 1, 0), or else by a phonon at Γ, which is imaginary in the same test. The tests place it only between 10.7 and 12.3 GPa. Beyond that the crystal would leave this path. It may fail there, or turn into a less symmetric form that carries more, which wasn't followed.", "peak_stress_over_modulus_under_this_load_r2SCAN": 0.155, "unstrained_crystal": {"space_group": "R-3c (167)", "conventional_cell_to_which_the_indices_refer": {"r2SCAN": {"a_ang": 4.994, "c_ang": 13.461, "gamma": 120.0}, "PBEsol": {"a_ang": 5.007, "c_ang": 13.461, "gamma": 120.0}, "RPBE": {"a_ang": 5.102, "c_ang": 13.761, "gamma": 120.0}}, "modulus_under_this_load_from_the_elastic_constants_r2SCAN_GPa": 86, "the_same_from_a_parabola_through_the_path's_first_three_points_r2SCAN_GPa": 87, "structure_r2SCAN": {"cell_ang": [[-1.442, -2.497, 4.487], [2.884, 0.0, 4.487], [-1.442, 2.497, 4.487]], "atoms_ang": ["Ga 0.000 0.000 4.785", "Ga 0.000 0.000 1.946", "Ga 0.000 0.000 8.676", "Ga 0.000 0.000 11.515", "O 1.571 -0.758 7.852", "O -0.130 1.740 7.852", "O -1.442 -0.982 7.852", "O -1.571 0.758 5.609", "O 0.130 -1.740 5.609", "O 1.442 0.982 5.609"]}}, "path_r2SCAN": {"columns": ["strain_percent", "stress_GPa", "energy_meV_per_atom", "volume_change_percent", "strain_along_z_percent", "the_Ga–O_bond_that_stretches_most_ang", "gap_eV"], "rows": ["0.0 | 0.0 | 0.0 | 0.0 | 0.0 | 2.076 | 3.46", "1.4 | 1.21 | 0.5 | 0.0 | 0.0 | 2.093 | 3.45", "3.5 | 2.98 | 3.2 | 0.1 | 0.1 | 2.12 | 3.43", "7.0 | 5.87 | 12.7 | 0.4 | 0.3 | 2.172 | 3.37", "10.5 | 8.49 | 27.9 | 0.9 | 0.6 | 2.235 | 3.28", "14.0 | 10.7 | 48.6 | 1.7 | 1.2 | 2.308 | 3.17", "17.5 | 12.3 | 73.5 | 2.8 | 1.8 | 2.395 | 3.03", "21.0 | 13.3 | 101.3 | 4.2 | 2.7 | 2.487 | 2.86", "22.8 | 13.1 | 115.5 | 5.1 | 3.1 | 2.541 | 2.77", "24.5 | 12.7 | 129.6 | 6.0 | 3.6 | 2.592 | 2.7"]}, "tests_of_stability_r2SCAN": {"columns": ["strain_percent", "lowest_phonon", "stiffness_of_the_softest_long_wave_GPa"], "rows": ["14.0 | 2.40 THz at Γ | 41.1", "17.5 | 0.55i THz at Γ | –", "21.0 | 2.42i THz at Γ | –"]}, "path_PBEsol_strain_percent_and_stress_GPa": "0.0 0.0; 1.4 1.12; 3.5 2.77; 7.0 5.49; 10.5 8.0; 14.0 10.2; 17.5 11.8; 21.0 12.7; 24.5 12.5; 28.0 10.3", "path_RPBE_strain_percent_and_stress_GPa": "0.0 0.0; 1.4 0.86; 3.5 2.14; 7.0 4.21; 10.5 6.04; 14.0 7.5; 17.5 8.42; 19.1 8.52; 21.0 8.38; 24.5 6.51", "at_the_highest_stress_r2SCAN": {"space_group": "C2/c (15)", "stresses_xx_yy_zz_yz_xz_xy_GPa_tension_positive": [0.01, 0.01, 0.01, 0.0, 13.3, 0.0], "bonds_in_the_cell_with_their_lengths_unstrained_and_here_ang": ["4 Ga–O: 2.08 to 2.49", "4 Ga–O: 2.08 to 2.22", "8 Ga–O: 1.93 to 1.94", "4 Ga–O: 1.93 to 1.85", "4 Ga–O: 2.08 to 1.91"], "structure": {"cell_ang": [[-0.483, -2.563, 4.606], [3.793, 0.0, 4.606], [-0.483, 2.563, 4.606]], "atoms_ang": ["Ga 1.129 0.013 4.968", "Ga 0.285 0.013 1.941", "Ga 1.698 -0.013 8.850", "Ga 2.542 -0.013 11.877", "O 3.159 -0.788 8.013", "O 1.564 1.775 8.108", "O 0.224 -0.989 8.060", "O -0.332 0.788 5.805", "O 1.263 -1.775 5.710", "O 2.603 0.989 5.757"]}}, "gaps_there_on_HSE06's_mesh_eV": {"HSE06": 3.96, "r2SCAN": 2.87}, "run_times": ["r²SCAN relaxation of the crystal, in VASP (10 atoms): 427 s on 32 vCPUs (AMD EPYC).", "r²SCAN relaxations along the path, in VASP, 2 runs (10 atoms): 693 to 1,234 s each on 32 vCPUs (AMD EPYC).", "HSE06 single point at the peak, in VASP (10 atoms): 3,104 s on 32 vCPUs (AMD EPYC).", "r²SCAN single point at the peak, in VASP (10 atoms): 42 s on 32 vCPUs (Intel Xeon).", "r²SCAN phonons and stiffness of the unstrained crystal, in VASP (20 atoms): 2,253 s on 32 vCPUs (AMD EPYC).", "r²SCAN phonons and stiffness of the strained crystal, in VASP, 3 runs (20 atoms): 2,961 to 3,978 s each on 32 vCPUs (AMD EPYC, Intel Xeon).", "PBEsol relaxation of the crystal, in VASP (10 atoms): 76 s on 32 vCPUs (AMD EPYC).", "PBEsol relaxations along the path, in VASP (10 atoms): 522 s on 32 vCPUs (AMD EPYC).", "RPBE relaxation of the crystal, in VASP (10 atoms): 84 s on 32 vCPUs (AMD EPYC).", "RPBE relaxations along the path, in VASP (10 atoms): 672 s on 32 vCPUs (Intel Xeon)."]}